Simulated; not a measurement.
{"property": "local vibrational modes of a defect", "host": "4H-SiC", "formula": "SiC", "defect": "Cl on a site of C paired with an interstitial O", "symbol": "Cl_C–O_i", "charge": "+3", "space_group_of_the_host": "P6_3mc", "series": ["Local modes of an interstitial O paired with another defect, in 4H-SiC", "Local modes of Cl_C–O_i in 4H-SiC, by charge", "Local modes of Cl_C–O_i(+3) across hosts"], "method": "Every value is calculated by DFT, and not measured, in the plane-wave PAW program VASP 6.6.1, and is in the meta-GGA r²SCAN unless it's under another method's name. The cell has 96 sites, on the lattice of r²SCAN in our DFT code, with one mean-value k-point, a cutoff of 500 eV and the PAW files C_GW_new, Cl_GW, O_GW_new and Si. Its charge has a uniform background, and its forces no correction for that. Each run began with a rough one in PBEsol, from neutral atoms, whose mismatch in charge can set off a BRMIX warning there. The form and spin that it starts from were the lowest at this charge in HSE06, in a search of many sites, shapes and spins in our DFT code, on an earlier build, and in further relaxations that bettered it, in which this charge is stable for some Fermi levels. That leaves out states whose carrier spreads into the host's bands. Such a search misses a lower form in about 4% of cases. r²SCAN relaxed that start, and moved the light atom (O#1) by ±0.02 Å along three axes. The other force constants began as the perfect supercell's in r²SCAN, with guessed springs for new bonds. Those that a local mode needs were then calculated, by further moves along it, until at least 95% of it lay along calculated moves. That analysis is by our own code. To compare methods, the screened hybrid HSE06 and the GGAs PBEsol and RPBE were each set to relax the defect in that cell, and to move it there along the highest of those modes, up to three (only the highest of a degenerate set), allowing for a small change in their shape. All keep that one lattice. Each method's own would change its values. There is no dispersion term, spin–orbit coupling, temperature or zero-point expansion of the lattice.", "lab_check": "For modes of heavier atoms, r²SCAN passed a check against 45 measured lines in semiconductors, with none in an oxide. It found no mode for one. Its harmonic values of the rest were 2.0% off on average and 9% at worst, and its changes between defects in one host were 8% off, with the right sign in 269 of the 270 that were over 3%. HSE06 was about 2% off, and PBEsol and RPBE 3 to 4% too low. Over both H and heavier atoms, 45 isotope shifts were 4.6% off. Most of the measured lines were read in abstracts, reviews and tables, and no mode in a gap of the host's bands was among them.", "known_error": "In 95 defects in oxides, nitrides and other crystals with wide gaps, a cell of about twice this size changed local modes by 0.5% on average and 2.6% at most, but for one that relaxed otherwise. A 2×2×2 k-mesh changed those of about 120 defects by 0.2% on average and 3% at most. Harder PAW files at 950 eV changed 115 defects' modes by 0.5% on average and 7% at most. Moving every atom changed three defects' by at most 0.2%. A mode near a band's edge can count as local in one cell and not in another, and one can be missed if it's weakly localised, above all in a gap, or if it lies mostly on a displaced neighbour. Under 1,000 cm⁻¹ HSE06's values, which come from its forces, are now and then rough. ", "definitions": "A local mode here lies outside the perfect crystal's phonon bands (over 1% above their top, or in a gap and 2.5% clear of them), and has at least 30% of its kinetic energy on the light atoms and their neighbours. The defect's other atoms may have modes of their own, which are given apart, and only where they were calculated and lie over 2% above the bands. The point group is that of the atoms within about 3 Å of the defect, to 0.05 Å. Modes that it makes degenerate are given as one, at their mean, since the cell's shape and its k-points can split them, and can lower the point group too. Wavenumbers are harmonic unless they're called anharmonic, and are for each element's commonest isotope. Whether a mode shows in infrared absorption or Raman scattering isn't calculated. A light atom's force constants and own wavenumbers are with every other atom held, along its three principal axes, and aren't lines of a spectrum. Its quartiles are those of the wavenumbers among which its kinetic energy along that axis is shared once all atoms move. Inside the host's bands these are rough, since they rest mostly on the perfect crystal's force constants, and are no sharp lines. A small v is a vacancy.", "notes": ["The two parts aren't bonded to each other, but lie on opposite sides of one Si."], "structure_in_r²SCAN": {"shape": "One Cl lies on a 4-fold site of C, with 4 Si at 2.26 to 2.48 Å. One O lies between the sites, with 1 C at 1.43 Å and 2 Si at 1.64 to 1.75 Å. Those two atoms are 4.21 Å apart. Of the host's other atoms, these have drawn apart: Si–C from 1.89 to 2.87 Å.", "point_group": "Cs", "atoms_Å": {"O#1": "0.000 0.000 0.000", "C#2": "0.938 0.537 -0.936", "Si#3": "-1.421 -0.816 -0.016", "Si#4": "0.426 0.245 1.684", "Cl#5": "0.525 0.307 4.161"}, "largest_force_left_eV/Å": 0.008}, "electrons_in_r²SCAN": {"net_spin_μB": 0, "least_gap_within_one_spin_at_the_k_point_eV": 2.61, "energies_of_other_net_spins_above_it_unrelaxed_eV": {"2 μB": 2.6}}, "top_of_the_host's_phonon_bands_in_r²SCAN": "956 cm⁻¹, from the force constants of a perfect cell of 160 sites. Those lack the long-range field of the longest longitudinal optical waves, which may lie higher, or in a gap. Without that field a gap among the optical bands can also close, and a mode in it then isn't listed.", "local_modes": [{"r²SCAN_wavenumber_cm⁻¹": 1198, "degeneracy": 1, "lies": "25% above the host's phonon bands", "shares_of_its_kinetic_energy": {"O#1": 0.63, "C#2": 0.28, "Si#3": 0.04}, "moves_for_a_longest_of_1": {"O#1": "-0.78 -0.45 0.43", "C#2": "0.46 0.26 -0.57", "Si#3": "0.16 0.09 0.02"}, "changes_of_bonds_with_those_moves": {"O#1–C#2": 1.73, "O#1–Si#3": -1.09, "O#1–Si#4": -0.16}, "direction_of_O#1's_move": "64° from the c axis", "isotopes_in_r²SCAN": [{"change": "¹⁸O in place of ¹⁶O at O#1", "wavenumber_cm⁻¹": 1156, "shift_cm⁻¹": -41.7}, {"change": "¹³C in place of ¹²C at C#2", "wavenumber_cm⁻¹": 1185, "shift_cm⁻¹": -12.4}], "by_method_cm⁻¹": {"r²SCAN": 1198, "HSE06": 1239, "PBEsol": 1188, "RPBE": 1172}, "methods'_range_as_%_of_their_mean": 5.5}, {"r²SCAN_wavenumber_cm⁻¹": 667, "degeneracy": 1, "lies": "in the gap between the host's phonon bands, from 627 to 740 cm⁻¹", "motion": "It mainly stretches Si#4–O#1.", "shares_of_its_kinetic_energy": {"O#1": 0.3, "Si#4": 0.19, "C#2": 0.12, "Si#3": 0.07}, "moves_for_a_longest_of_1": {"O#1": "-0.11 -0.07 -0.99", "C#2": "0.54 0.32 -0.35", "Si#3": "-0.31 -0.19 0.05", "Si#4": "0.08 0.07 0.59"}, "changes_of_bonds_with_those_moves": {"O#1–C#2": 0.15, "O#1–Si#3": 0.23, "O#1–Si#4": 1.58}, "direction_of_O#1's_move": "7° from the c axis", "isotopes_in_r²SCAN": [{"change": "¹⁸O in place of ¹⁶O at O#1", "wavenumber_cm⁻¹": 655, "shift_cm⁻¹": -12.0}], "by_method_cm⁻¹": {"r²SCAN": 667, "HSE06": 672, "PBEsol": 651, "RPBE": 650}, "methods'_range_as_%_of_their_mean": 3.3}], "light_atoms_in_r²SCAN": [{"atom": "O#1", "neighbours_Å": {"C#2": 1.43, "Si#3": 1.639, "Si#4": 1.755}, "principal_axes": [{"axis": "-0.82 -0.47 0.34", "force_constant_eV/Å²": 61.0, "own_wavenumber_cm⁻¹": 1018, "quartiles_cm⁻¹": [710, 1200, 1200]}, {"axis": "0.29 0.17 0.94", "force_constant_eV/Å²": 28.5, "own_wavenumber_cm⁻¹": 696, "quartiles_cm⁻¹": [580, 670, 840]}, {"axis": "-0.50 0.87 0.00", "force_constant_eV/Å²": 4.64, "own_wavenumber_cm⁻¹": 281, "quartiles_cm⁻¹": [200, 210, 320]}]}], "bonds_by_method_Å": {"O#1–C#2": {"r²SCAN": 1.43, "HSE06": 1.417, "PBEsol": 1.423, "RPBE": 1.434}}, "host_crystal": {"primitive_cell_Å": ["3.0779 0.0000 0.0000", "-1.5390 2.6655 0.0000", "0.0000 0.0000 10.0772"], "supercell_matrices": {"96 sites": [[4, 2, 0], [-2, 2, 0], [1, 2, 1]]}}, "run_times": ["r²SCAN relaxation, force constants and local modes, in VASP, in the small cell (97 atoms): 2,021 s on 16 vCPUs (AMD EPYC).", "HSE06 relaxation and displacements, in VASP, in the small cell (97 atoms): 946 s on 32 vCPUs (Intel Xeon).", "PBEsol relaxation and displacements, in VASP, in the small cell (97 atoms): 221 s on 16 vCPUs (Intel Xeon).", "RPBE relaxation and displacements, in VASP, in the small cell (97 atoms): 220 s on 16 vCPUs (Intel Xeon).", "r²SCAN single point at another spin, in VASP, in the small cell (97 atoms): 133 s on 16 vCPUs (AMD EPYC)."]}